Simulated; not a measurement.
{"formula": "Ca3La4O9", "space_group": "R3", "property": "surface energy and band edges", "of": {"face": "(0 0 0 1)", "terminations": ["La, with 3 O at 1.31 Å, Ca at 2.07 Å and La at 2.73 Å beneath it as cut", "La, with 3 O at 0.93 Å beneath it as cut"]}, "method": {"name": "r²SCAN on a slab", "program": "dft"}, "notes": ["The cut breaks 19.1 La–O (2.59 to 2.92 Å) bonds per nm², for the two new faces together.", "The slab's two sides differ, so its energy and stress are their means, and any pair of numbers is in the order of the terminations.", "The slab is bare and stoichiometric. A learned potential (PET-OMat) chose its cut.", "The remaining notes are on the crystal's structure and ground state.", "The gap in r²SCAN is typically 20 to 30% too narrow, by our tests."], "caution": "Some of these results are doubtful; see the notes after them.", "structure": {"cell": {"a": 6.029, "c": 26.612}, "sites": [["Ca", "3a", 0, 0, 0], ["Ca", "3a", 0, 0, 0.1808], ["Ca", "3a", 0, 0, 0.5635], ["La", "3a", 0, 0, 0.3064], ["La", "3a", 0, 0, 0.4365], ["La", "3a", 0, 0, 0.7376], ["La", "3a", 0, 0, 0.8722], ["O", "9b", 0.0229, 0.6668, 0.036], ["O", "9b", 0.0269, 0.3381, 0.9225], ["O", "9b", 0.0233, 0.6948, 0.4857]], "relaxed_in": "r²SCAN", "starting_structure": "a guess, made by putting other elements into a known structure and scaling its cell", "slab": {"atoms": 48, "thickness_A": 26.6, "surface_cell": {"a": 6.03, "b": 6.03, "gamma": 120.0}}}, "values": {"mean_surface_energy_J_per_m2": null, "ionisation_energy_eV": null, "electron_affinity_eV": null}, "ground_state": {"method": "r²SCAN", "program": "dft", "energy_above_hull_meV_per_atom": 186, "magnetic_order": "none"}, "notes_on_the_results": {"notes": ["Those differ slightly, which adds to the error of any difference between the runs, and can by itself fail a check.", "As cut, the slab has an electric field inside, from a polar cut or from charge that passes between its sides, and it wasn't relaxed. Another termination of this face needn't have one. Such a field tilts a slab's levels, and makes its energy depend on its thickness. So its figures are unreliable, and none is given as a value.", "The remaining notes are on the crystal's structure and ground state.", "The crystal's relaxation moved far from the starting structure."], "on_the_method": {"known_error": "None applies, since it gives no value."}}, "run_times": {"this_property": ["The learned potential PET-OMat, first guess at the structure, which DFT may not use (16 atoms): 8 s on 4 vCPUs (Intel Xeon).", "The learned potential PET-OMat, screening and relaxations of candidate slabs, 5 runs (at most 128 atoms): from 2.1 min (1 face) to 18 min (15 faces) on 16 vCPUs (AMD EPYC), summing to 32 min.", "r²SCAN single point, 2 runs (48 atoms, cell with vacuum): 57 s (16 k-points) and 2.9 min (81 k-points) on 16 vCPUs (AMD EPYC).", "r²SCAN single point, 5 runs (16 atoms): from 22 s (48 k-points) to 28 s (60 k-points) on 4 vCPUs (AMD EPYC), summing to 2.0 min.", "r²SCAN single point, 17 runs: from 10 s (32 atoms, 24 k-points) to 8.6 min (80 atoms, 54 k-points, cell with vacuum) on 16 vCPUs (AMD EPYC), summing to 37 min.", "r²SCAN relaxation in a fixed cell, 3 runs (cell with vacuum): from 97 s (96 atoms, 3 k-points, 8 steps) to 4.8 min (144 atoms, 3 k-points, 13 steps) on 16 vCPUs (AMD EPYC), summing to 8.6 min.", "r²SCAN single point with band energies (144 atoms, 4 k-points, bands at 11 k-points, cell with vacuum): 4.5 min on 16 vCPUs (AMD EPYC).", "r²SCAN single point with band energies, 2 runs (16 atoms, bands at 1 k-point): 8 s (32 k-points) and 8 s (25 k-points) on 4 vCPUs (AMD EPYC).", "HSE06 single point with band energies (16 atoms, 25 k-points, bands at 2 k-points): 23 s on 16 vCPUs (AMD EPYC).", "Together these used 23 vCPU-hours.", "These runs were for 8 cuts of its faces together."]}}